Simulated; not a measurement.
{"series": "Wet etching of Si(SiH₃)₃–Br by H₃O⁺ (hydrolysis)", "what_changes": "the number of explicit waters", "about": "These values are gathered from the members' own records, and the series may have further members that aren't given here. A pair of members is compared in the methods that have both. The methods disagree on it if two put it in opposite orders, each by more than any stated margin, and it's otherwise too close to tell if one is within that margin. Signs are counted likewise. A percentage is null where the mean size is within the margin. Agreement between methods doesn't show that they're right.", "quantities": [{"quantity": "the free-energy barrier at 25 °C, in kJ/mol, as the largest rise from the separate reactants, their complex or an intermediate", "methods_and_checks": ["Each cluster is a free molecule, whose name gives the bond that breaks after a dash, or as atoms 1 and 2 of its SMILES, and one step's rate isn't a film's etch rate. The functionals' values are def2-TZVPD single points by PySCF 2.15.1, in SMD water unless another continuum is named, on B3LYP-D4's structures, which a learned potential proposed, and with B3LYP-D4's vibrations. Any CCSD(T) is Psi4 1.11's DLPNO, with MP2's correction to the basis limit and ωB97M-V's solvation. The separate reactants are the cluster alone, and the etchant with its waters, each at 1 mol/L but for water, which is pure. Every method's barrier is along the path whose top is the lowest found by ωB97M-V, though it may start from a minimum beside that path, and every method's highest free energy is on that same path, which needn't be the lowest by the other methods. These calculations missed their check against measurements. ωB97M-V's barriers are 13 kJ/mol (17%) off on average for molecules in water, and order 49 of 53 clearly different pairs rightly, but its differences are about as far off as the measured ones are large. Against films' etch rates it's 27 kJ/mol (30%) off for Si, Ge and their compounds, and 44 (54%) too low for metals' oxides. It orders only 24 of 35 clear pairs of films rightly, and wrongly makes nitride faster than silica in dilute HF, and Ge slower than Si in H₂O₂.", {"for": ["no further water molecules", "1 further water molecule"], "about": "The continuum alone hydrates a small ion too weakly, so with few waters the separate reactants lie too high, by tens of kJ/mol where there are none, and the levels above them are too low. The barrier can still be much higher, with so little water to carry a proton or hydrate the group that leaves."}, "Water's own path also runs in such a bath, so a barrier above water's doesn't mean that this etchant slows the step.", {"for": ["2 further water molecules", "3 further water molecules", "4 further water molecules", "6 further water molecules"], "about": "H₃O⁺ has to stay beside the bond, and one of its own few waters attacks, so its barrier is probably higher than in a bath. "}], "members": [{"member": "no further water molecules", "note": "Direct.", "ωB97M-V": 198.7, "PBE0-D3(BJ)": 195.8, "r²SCAN-D4": 195.5, "LC-ωPBE-D3(BJ)": 207.3, "CCSD(T)": 213.5, "ωB97M-V in C-PCM": 187.9}, {"member": "1 further water molecule", "note": "Associative. Its record lists a doubt.", "ωB97M-V": 116.0, "PBE0-D3(BJ)": 123.1, "r²SCAN-D4": 123.9, "LC-ωPBE-D3(BJ)": 122.0, "CCSD(T)": 124.4, "ωB97M-V in C-PCM": 120.3}, {"member": "2 further water molecules", "note": "Associative. Its record lists a doubt.", "PBE0-D3(BJ)": 81.9, "r²SCAN-D4": 85.7, "LC-ωPBE-D3(BJ)": 79.2, "ωB97M-V in C-PCM": 89.9}, {"member": "3 further water molecules", "note": "Associative. Its record lists a doubt.", "PBE0-D3(BJ)": 87.2, "r²SCAN-D4": 83.9, "LC-ωPBE-D3(BJ)": 87.3, "CCSD(T)": 101.4, "ωB97M-V in C-PCM": 94.0}, {"member": "4 further water molecules", "note": "Associative. Its record lists a doubt.", "PBE0-D3(BJ)": 51.2, "r²SCAN-D4": 53.4, "LC-ωPBE-D3(BJ)": 48.9, "ωB97M-V in C-PCM": 64.9}, {"member": "6 further water molecules", "note": "Associative.", "PBE0-D3(BJ)": 42.0, "r²SCAN-D4": 38.9, "LC-ωPBE-D3(BJ)": 45.2, "ωB97M-V in C-PCM": 54.3}]}, {"quantity": "the path's highest free energy above the separate reactants at 25 °C, in kJ/mol", "methods_and_checks": ["Each cluster is a free molecule, whose name gives the bond that breaks after a dash, or as atoms 1 and 2 of its SMILES, and one step's rate isn't a film's etch rate. The functionals' values are def2-TZVPD single points by PySCF 2.15.1, in SMD water unless another continuum is named, on B3LYP-D4's structures, which a learned potential proposed, and with B3LYP-D4's vibrations. Any CCSD(T) is Psi4 1.11's DLPNO, with MP2's correction to the basis limit and ωB97M-V's solvation. The separate reactants are the cluster alone, and the etchant with its waters, each at 1 mol/L but for water, which is pure. Every method's barrier is along the path whose top is the lowest found by ωB97M-V, though it may start from a minimum beside that path, and every method's highest free energy is on that same path, which needn't be the lowest by the other methods. These calculations missed their check against measurements. ωB97M-V's barriers are 13 kJ/mol (17%) off on average for molecules in water, and order 49 of 53 clearly different pairs rightly, but its differences are about as far off as the measured ones are large. Against films' etch rates it's 27 kJ/mol (30%) off for Si, Ge and their compounds, and 44 (54%) too low for metals' oxides. It orders only 24 of 35 clear pairs of films rightly, and wrongly makes nitride faster than silica in dilute HF, and Ge slower than Si in H₂O₂.", {"for": ["no further water molecules", "1 further water molecule"], "about": "The continuum alone hydrates a small ion too weakly, so with few waters the separate reactants lie too high, by tens of kJ/mol where there are none, and the levels above them are too low. The barrier can still be much higher, with so little water to carry a proton or hydrate the group that leaves."}, "Water's own path also runs in such a bath, so a barrier above water's doesn't mean that this etchant slows the step.", {"for": ["2 further water molecules", "3 further water molecules", "4 further water molecules", "6 further water molecules"], "about": "H₃O⁺ has to stay beside the bond, and one of its own few waters attacks, so its barrier is probably higher than in a bath. "}], "members": [{"member": "no further water molecules", "ωB97M-V": 198.7, "PBE0-D3(BJ)": 195.8, "r²SCAN-D4": 195.5, "LC-ωPBE-D3(BJ)": 207.3, "CCSD(T)": 213.5, "ωB97M-V in C-PCM": 187.9}, {"member": "1 further water molecule", "ωB97M-V": 116.0, "PBE0-D3(BJ)": 123.1, "r²SCAN-D4": 123.9, "LC-ωPBE-D3(BJ)": 122.0, "CCSD(T)": 124.4, "ωB97M-V in C-PCM": 120.3}, {"member": "2 further water molecules", "PBE0-D3(BJ)": 81.9, "r²SCAN-D4": 85.7, "LC-ωPBE-D3(BJ)": 79.2, "ωB97M-V in C-PCM": 89.9}, {"member": "3 further water molecules", "PBE0-D3(BJ)": 87.2, "r²SCAN-D4": 83.9, "LC-ωPBE-D3(BJ)": 87.3, "CCSD(T)": 101.4, "ωB97M-V in C-PCM": 94.0}, {"member": "4 further water molecules", "PBE0-D3(BJ)": 51.2, "r²SCAN-D4": 53.4, "LC-ωPBE-D3(BJ)": 48.9, "ωB97M-V in C-PCM": 64.9}, {"member": "6 further water molecules", "PBE0-D3(BJ)": 42.0, "r²SCAN-D4": 38.9, "LC-ωPBE-D3(BJ)": 45.2, "ωB97M-V in C-PCM": 54.3}]}]}